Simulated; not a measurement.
{"material": "Fm-3m SrCl₂(111) on P-3m1 HfS₂(0001)", "family": "junctions of semiconductors and insulators", "design": {"substrate": "HfS2", "film": "SrCl2", "fit": 1}, "method": "One abrupt interface between two stoichiometric slabs in vacuum, at 0 K, with the film strained to the substrate. Indices are on the axes of each space group's standard setting. Each crystal was relaxed beforehand in r²SCAN+rVV10 in VASP. The learned potential PET-MAD ranked its faces and endings, and with D3 chose the arrangement, and but for magnetic metals and some other magnets set the film's thinning and inner displacements and each slab's far face, which DFT holds as they are. r²SCAN+rVV10 in our DFT code (PAW, 480 eV, dipole correction) relaxed up to 6 Å on each side of the interface, and the same atoms of each slab alone, for up to three pairs of endings. The values are those of the pair with the highest work of separation less the cost of its two cuts, which is the potential's less what the bare slabs gain in DFT. Band edges are those of the unstrained bulk crystals in HSE06, plus any spin–orbit shift from r²SCAN in VASP, lined up by the atoms' potentials in each slab's middle, and followed to the interface along any field there.", "check_against_measurements": {"summary": "The valence offsets were compared with published measurements on 103 pairs, whatever face was measured, and the conduction offsets on 40, many of them derived from measured gaps. They were 0.91 and 0.93 eV off (root mean square). Half of the valence offsets were within 0.38 eV, but 19 missed by over 1 eV, and the worst by 3.9 eV. Sorted afterwards, those with a face that is said to be made neutral by a partly filled plane, or with a warning of a field, did no better than predicting no change, and those with a gap of over 6 eV were about 1.2 eV off. The work and the dipole are unchecked. About a fifth of the library was added after this comparison: most of its magnets, ordered alloys and semimetals, every crystal of over 24 atoms, and those with Pr, Nd or a noble gas.", "properties": {"valence offset": {"bar": "missed, with a mean error in a change of 0.92 eV, against a bar of 0.35 and 1.76 for predicting no change", "least_change_taken_as_resolved": "0.95 eV"}, "conduction offset": {"bar": "missed, with a mean error in a change of 0.70 eV, against a bar of 0.35 and 1.42 for predicting no change", "least_change_taken_as_resolved": "0.95 eV"}}}, "known_limit": "Our DFT code often warns that a k-mesh, which is shifted off Γ, lacks the crystal's symmetry. For 107 bulk crystals with that warning, the HSE06 gaps were within 0.1 eV of VASP's. Its effect on the slabs is untested.", "warnings": ["Nothing tests how far the two crystals would react in time, or whether this interface could be grown. Other faces, endings or oxygen contents can give very different values."], "substrate": {"formula": "HfS2", "space_group": "P-3m1", "lattice_lengths_A": [3.63, 3.63, 5.885], "face": "(0001)", "cells_in_the_ending": 1, "outer_planes_before_relaxing": "S, Hf at 1.4 Å, S at 2.9 Å", "on_the_relaxed_bare_face": "each element's outermost atom lies at a depth of 0.0 Å for S and 1.4 Å for Hf", "hse06_gap_eV": 1.85, "r2scan_rvv10_gap_without_spin_orbit_coupling_eV": 1.33, "spin_orbit_coupling_included": true, "bare_ionisation_energy_eV": 6.81, "bare_electron_affinity_eV": 4.96}, "film": {"formula": "SrCl2", "space_group": "Fm-3m", "lattice_lengths_A": [6.962, 6.962, 6.962], "face": "(111)", "cells_in_the_ending": 1, "outer_planes_before_relaxing": "Cl, Sr at 1.0 Å, Cl at 2.0 Å", "on_the_relaxed_bare_face": "each element's outermost atom lies at a depth of 0.0 Å for Cl and 1.2 Å for Sr", "note": "The lattice lengths are the unstrained crystal's, and the bare levels the strained film's.", "hse06_gap_eV": 6.65, "r2scan_rvv10_gap_without_spin_orbit_coupling_eV": 5.85, "spin_orbit_coupling_included": true, "bare_ionisation_energy_eV": 8.19, "bare_electron_affinity_eV": 1.54}, "fit": "4 cells of SrCl₂(111) on 7 of HfS₂(0001), with [1-10] along [5-4-10], in 79.9 Å² and 144 atoms; the film is strained by −2.5% and −2.5% in the plane and +3.4% along its normal", "values": {"valence_offset_eV": -1.45, "conduction_offset_eV": 3.35, "work_of_separation_J_per_m2": 0.17, "shortest_distance_across_A": 3.28, "interface_dipole_eV": -0.08, "alignment": "straddling (type I), with the lower conduction edge in HfS₂ and the higher valence edge in HfS₂"}, "standard_errors": {}, "definitions": {"valence_offset_eV": "The film's valence edge less the substrate's.", "conduction_offset_eV": "The film's conduction edge less the substrate's.", "work_of_separation_J_per_m2": "The energy to part the interface into two relaxed slabs, with the film still strained.", "shortest_distance_across_A": "The shortest distance between an atom of the substrate and one of the film.", "interface_dipole_eV": "How far joining raises the film's levels against the substrate's, from where a common vacuum level puts them."}, "search": ["the learned potential PET-MAD, with D3's dispersion, relaxed 32 placings, and has a work of separation of 0.19 J/m² for this one", "HfS₂ ends, before relaxing and in one cell of its face, in S, Hf at 1.4 Å, S at 2.9 Å", "SrCl₂ ends, before relaxing and in one cell of its face, in Cl, Sr at 1.0 Å, Cl at 2.0 Å"], "other_endings": [], "bonding": "shortest distance across 3.28 Å (Cl–S, the film's atom first); contacts within 1.17 times their covalent radii and 0.7 Å of both atoms' shortest: none", "structure": {"cell_A": [[-1.815, 9.431, 0.0], [-7.26, -6.287, 0.0], [0.0, 0.0, 56.0]], "symbols": "S Hf S S Hf S S Hf S S Hf S S Hf S S Hf S S Hf S S Hf S S Hf S S Hf S S Hf S S Hf S S Hf S S Hf S S Hf S S Hf S S Hf S S Hf S S Hf S S Hf S S Hf S S Hf S S Hf S S Hf S S Hf S S Hf S S Hf S S Hf S Cl Sr Cl Cl Sr Cl Cl Sr Cl Cl Sr Cl Cl Sr Cl Cl Sr Cl Cl Sr Cl Cl Sr Cl Cl Sr Cl Cl Sr Cl Cl Sr Cl Cl Sr Cl Cl Sr Cl Cl Sr Cl Cl Sr Cl Cl Sr Cl Cl Sr Cl Cl Sr Cl Cl Sr Cl Cl Sr Cl", "substrate_atoms": 84, "positions_from_the_learned_potential_A": [[-3.63, -2.1, 6.75], [-5.45, -3.16, 8.19], [-5.45, -1.06, 9.62], [-3.63, -2.1, 12.63], [-5.44, -3.14, 14.07], [-5.44, -1.05, 15.5], [-3.63, -2.1, 18.52], [-5.44, -3.14, 19.95], [-5.44, -1.05, 21.39], [-3.62, -2.08, 24.4], [-5.44, -3.12, 25.84], [-5.43, -1.02, 27.27], [-5.45, 1.04, 6.75], [-7.27, -0.01, 8.19], [-7.26, 2.09, 9.62], [-5.44, 1.05, 12.63], [-7.26, 0.0, 14.07], [-7.26, 2.1, 15.5], [-5.44, 1.05, 18.52], [-7.26, 0.0, 19.95], [-7.26, 2.1, 21.39], [-5.45, 1.06, 24.38], [-7.26, 0.02, 25.83], [-7.24, 2.11, 27.26], [-1.82, 1.04, 6.75], [-3.64, -0.01, 8.19], [-3.63, 2.09, 9.62], [-1.81, 1.05, 12.63], [-3.63, 0.0, 14.07], [-3.63, 2.1, 15.5], [-1.81, 1.05, 18.52], [-3.63, 0.0, 19.95], [-3.63, 2.1, 21.39], [-1.8, 1.06, 24.4], [-3.63, 0.03, 25.81], [-3.63, 2.13, 27.21], [-3.63, 4.18, 6.75], [-5.45, 3.13, 8.19], [-5.45, 5.23, 9.62], [-3.63, 4.19, 12.63], [-5.44, 3.14, 14.07], [-5.44, 5.24, 15.5], [-3.63, 4.19, 18.52], [-5.44, 3.14, 19.95], [-5.44, 5.24, 21.39], [-3.62, 4.23, 24.38], [-5.44, 3.17, 25.8], [-5.45, 5.25, 27.26], [-7.26, 4.18, 6.75], [-1.82, 9.42, 8.19], [-7.26, -4.2, 9.62], [-7.26, 4.19, 12.63], [0.0, 0.0, 14.07], [-7.26, -4.19, 15.5], [-7.26, 4.19, 18.52], [0.0, 0.0, 19.95], [-7.26, -4.19, 21.39], [-7.28, 4.22, 24.39], [-7.25, -6.26, 25.85], [-7.26, -4.15, 27.28], [-7.26, -2.1, 6.75], [-1.82, 3.13, 8.19], [-1.82, 5.23, 9.62], [-7.26, -2.1, 12.63], [-1.81, 3.14, 14.07], [-1.81, 5.24, 15.5], [-7.26, -2.1, 18.52], [-1.81, 3.14, 19.95], [-1.81, 5.24, 21.39], [-7.25, -2.07, 24.39], [-1.81, 3.17, 25.81], [-1.82, 5.26, 27.27], [-1.82, 7.33, 6.75], [-3.64, 6.27, 8.19], [-1.82, -1.06, 9.62], [-1.81, 7.33, 12.63], [-3.63, 6.29, 14.07], [-1.81, -1.05, 15.5], [-1.81, 7.33, 18.52], [-3.63, 6.29, 19.95], [-1.81, -1.05, 21.39], [-1.82, 7.36, 24.41], [-3.63, 6.31, 25.84], [-1.82, -1.01, 27.29], [-7.3, -1.45, 49.25], [-1.86, 6.93, 48.08], [-2.77, 4.31, 47.01], [-1.84, 6.94, 45.02], [-2.75, 4.32, 43.95], [-7.29, -1.44, 42.88], [-2.75, 4.32, 40.86], [-7.29, -1.44, 39.79], [-1.84, 6.94, 38.72], [-7.29, -1.44, 36.71], [-1.84, 6.94, 35.64], [-2.75, 4.32, 34.58], [-1.84, 6.93, 32.6], [-2.75, 4.33, 31.51], [-7.29, -1.44, 30.39], [-8.21, 3.27, 49.25], [-0.95, 2.22, 48.08], [-1.86, -0.4, 47.01], [-0.93, 2.23, 45.02], [-1.84, -0.39, 43.95], [-8.2, 3.27, 42.88], [-1.84, -0.39, 40.86], [-8.2, 3.27, 39.79], [-0.94, 2.23, 38.72], [-8.2, 3.27, 36.71], [-0.94, 2.23, 35.64], [-1.84, -0.39, 34.58], [-0.93, 2.23, 32.59], [-1.84, -0.4, 31.52], [-8.21, 3.27, 30.42], [-3.67, 1.7, 49.25], [-5.49, 3.79, 48.08], [-6.4, 1.17, 47.01], [-5.47, 3.8, 45.02], [-6.38, 1.18, 43.95], [-3.66, 1.7, 42.88], [-6.38, 1.18, 40.86], [-3.66, 1.7, 39.79], [-5.47, 3.8, 38.72], [-3.66, 1.7, 36.71], [-5.47, 3.8, 35.64], [-6.38, 1.18, 34.58], [-5.48, 3.81, 32.58], [-6.39, 1.17, 31.52], [-3.66, 1.68, 30.48], [-4.58, 6.41, 49.25], [-4.58, -0.93, 48.08], [-5.49, -3.54, 47.01], [-4.56, -0.92, 45.02], [-5.47, -3.54, 43.95], [-4.57, 6.42, 42.88], [-5.47, -3.54, 40.86], [-4.57, 6.42, 39.79], [-4.57, -0.92, 38.72], [-4.57, 6.42, 36.71], [-4.57, -0.92, 35.64], [-5.47, -3.54, 34.58], [-4.57, -0.94, 32.59], [-5.48, -3.54, 31.47], [-4.55, 6.43, 30.42]], "relaxed_positions_A": [[-3.63, -2.1, 6.75], [-5.45, -3.16, 8.19], [-5.45, -1.06, 9.62], [-3.63, -2.1, 12.63], [-5.44, -3.14, 14.07], [-5.44, -1.05, 15.5], [-3.63, -2.1, 18.52], [-5.44, -3.14, 19.95], [-5.44, -1.05, 21.39], [-3.62, -2.08, 24.39], [-5.44, -3.12, 25.83], [-5.43, -1.02, 27.26], [-5.45, 1.04, 6.75], [-7.27, -0.01, 8.19], [-7.26, 2.09, 9.62], [-5.44, 1.05, 12.63], [-7.26, 0.0, 14.07], [-7.26, 2.1, 15.5], [-5.44, 1.05, 18.52], [-7.26, 0.0, 19.95], [-7.26, 2.1, 21.39], [-5.45, 1.05, 24.37], [-7.26, 0.02, 25.83], [-7.24, 2.11, 27.26], [-1.82, 1.04, 6.75], [-3.64, -0.01, 8.19], [-3.63, 2.09, 9.62], [-1.81, 1.05, 12.63], [-3.63, 0.0, 14.07], [-3.63, 2.1, 15.5], [-1.81, 1.05, 18.52], [-3.63, 0.0, 19.95], [-3.63, 2.1, 21.39], [-1.8, 1.06, 24.38], [-3.63, 0.02, 25.81], [-3.63, 2.12, 27.22], [-3.63, 4.18, 6.75], [-5.45, 3.13, 8.19], [-5.45, 5.23, 9.62], [-3.63, 4.19, 12.63], [-5.44, 3.14, 14.07], [-5.44, 5.24, 15.5], [-3.63, 4.19, 18.52], [-5.44, 3.14, 19.95], [-5.44, 5.24, 21.39], [-3.62, 4.23, 24.37], [-5.44, 3.16, 25.79], [-5.45, 5.24, 27.25], [-7.26, 4.18, 6.75], [-1.82, 9.42, 8.19], [-7.26, -4.2, 9.62], [-7.26, 4.19, 12.63], [0.0, 0.0, 14.07], [-7.26, -4.19, 15.5], [-7.26, 4.19, 18.52], [0.0, 0.0, 19.95], [-7.26, -4.19, 21.39], [-7.27, 4.21, 24.38], [-7.25, -6.27, 25.85], [-7.26, -4.16, 27.27], [-7.26, -2.1, 6.75], [-1.82, 3.13, 8.19], [-1.82, 5.23, 9.62], [-7.26, -2.1, 12.63], [-1.81, 3.14, 14.07], [-1.81, 5.24, 15.5], [-7.26, -2.1, 18.52], [-1.81, 3.14, 19.95], [-1.81, 5.24, 21.39], [-7.25, -2.07, 24.38], [-1.81, 3.17, 25.81], [-1.82, 5.25, 27.27], [-1.82, 7.33, 6.75], [-3.64, 6.27, 8.19], [-1.82, -1.06, 9.62], [-1.81, 7.33, 12.63], [-3.63, 6.29, 14.07], [-1.81, -1.05, 15.5], [-1.81, 7.33, 18.52], [-3.63, 6.29, 19.95], [-1.81, -1.05, 21.39], [-1.82, 7.36, 24.4], [-3.63, 6.31, 25.84], [-1.82, -1.02, 27.28], [-7.3, -1.45, 49.28], [-1.86, 6.93, 48.11], [-2.77, 4.31, 47.04], [-1.84, 6.94, 45.05], [-2.75, 4.32, 43.98], [-7.29, -1.44, 42.91], [-2.75, 4.32, 40.89], [-7.29, -1.44, 39.82], [-1.84, 6.94, 38.75], [-7.29, -1.44, 36.74], [-1.84, 6.94, 35.66], [-2.75, 4.32, 34.59], [-1.84, 6.94, 32.61], [-2.75, 4.33, 31.56], [-7.29, -1.44, 30.38], [-8.21, 3.27, 49.28], [-0.96, 2.22, 48.11], [-1.86, -0.4, 47.04], [-0.94, 2.23, 45.05], [-1.84, -0.39, 43.98], [-8.2, 3.27, 42.91], [-1.84, -0.39, 40.89], [-8.2, 3.27, 39.82], [-0.94, 2.23, 38.75], [-8.2, 3.27, 36.74], [-0.94, 2.23, 35.66], [-1.84, -0.39, 34.59], [-0.93, 2.23, 32.61], [-1.84, -0.4, 31.56], [-8.21, 3.28, 30.4], [-3.67, 1.7, 49.28], [-5.49, 3.79, 48.11], [-6.4, 1.17, 47.04], [-5.47, 3.8, 45.05], [-6.38, 1.18, 43.98], [-3.66, 1.7, 42.91], [-6.38, 1.18, 40.89], [-3.66, 1.7, 39.82], [-5.47, 3.8, 38.75], [-3.66, 1.7, 36.74], [-5.47, 3.8, 35.66], [-6.38, 1.18, 34.59], [-5.48, 3.81, 32.6], [-6.39, 1.18, 31.56], [-3.66, 1.69, 30.47], [-4.58, 6.41, 49.28], [-4.58, -0.93, 48.11], [-5.49, -3.55, 47.04], [-4.57, -0.92, 45.05], [-5.47, -3.54, 43.98], [-4.57, 6.42, 42.91], [-5.47, -3.54, 40.89], [-4.57, 6.42, 39.82], [-4.57, -0.92, 38.75], [-4.57, 6.42, 36.74], [-4.57, -0.92, 35.66], [-5.47, -3.54, 34.59], [-4.58, -0.93, 32.61], [-5.48, -3.53, 31.55], [-4.55, 6.43, 30.4]], "largest_force_eV_per_A": 0.041}, "run_times": ["structure search with the learned potential PET-MAD and D3 (144 atoms): 125 s on 16 vCPUs (Intel Xeon).", "r²SCAN+rVV10 potentials and edges of a bulk crystal in our DFT code, 2 runs (3 atoms): 4 to 5 s each on 16 vCPUs (AMD EPYC).", "HSE06 band edges of a bulk crystal in our DFT code, 2 runs (3 atoms): 5 to 8 s each on 16 vCPUs (AMD EPYC).", "r²SCAN+rVV10 relaxation of a slab in our DFT code, 3 runs (60 to 144 atoms): 19 to 265 s each on 16 vCPUs (AMD EPYC, Intel Xeon).", "r²SCAN+rVV10 single point of a slab in our DFT code, 3 runs (60 to 144 atoms): 28 to 359 s each on 16 vCPUs (AMD EPYC, Intel Xeon)."]}